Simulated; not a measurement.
{"material": "C2/c ZnSiO₃(110) on P-3m1 HfS₂(0001)", "family": "junctions of semiconductors and insulators", "design": {"substrate": "HfS2", "film": "ZnSiO3", "fit": 1}, "method": "One abrupt interface between two stoichiometric slabs in vacuum, at 0 K, with the film strained to the substrate. Indices are on the axes of each space group's standard setting. Each crystal was relaxed beforehand in r²SCAN+rVV10 in VASP. The learned potential PET-MAD ranked its faces and endings, and with D3 chose the arrangement, and but for magnetic metals and some other magnets set the film's thinning and inner displacements and each slab's far face, which DFT holds as they are. r²SCAN+rVV10 in our DFT code (PAW, 480 eV, dipole correction) relaxed up to 6 Å on each side of the interface, and the same atoms of each slab alone, for up to three pairs of endings. The values are those of the pair with the highest work of separation less the cost of its two cuts, which is the potential's less what the bare slabs gain in DFT. Band edges are those of the unstrained bulk crystals in HSE06, plus any spin–orbit shift from r²SCAN in VASP, lined up by the atoms' potentials in each slab's middle, and followed to the interface along any field there.", "check_against_measurements": {"summary": "The valence offsets were compared with published measurements on 103 pairs, whatever face was measured, and the conduction offsets on 40, many of them derived from measured gaps. They were 0.91 and 0.93 eV off (root mean square). Half of the valence offsets were within 0.38 eV, but 19 missed by over 1 eV, and the worst by 3.9 eV. Sorted afterwards, those with a face that is said to be made neutral by a partly filled plane, or with a warning of a field, did no better than predicting no change, and those with a gap of over 6 eV were about 1.2 eV off. The work and the dipole are unchecked. About a fifth of the library was added after this comparison: most of its magnets, ordered alloys and semimetals, every crystal of over 24 atoms, and those with Pr, Nd or a noble gas.", "properties": {"valence offset": {"bar": "missed, with a mean error in a change of 0.92 eV, against a bar of 0.35 and 1.76 for predicting no change", "least_change_taken_as_resolved": "0.95 eV"}, "conduction offset": {"bar": "missed, with a mean error in a change of 0.70 eV, against a bar of 0.35 and 1.42 for predicting no change", "least_change_taken_as_resolved": "0.95 eV"}}}, "warnings": ["Nothing tests how far the two crystals would react in time, or whether this interface could be grown. Other faces, endings or oxygen contents can give very different values."], "substrate": {"formula": "HfS2", "space_group": "P-3m1", "lattice_lengths_A": [3.63, 3.63, 5.885], "face": "(0001)", "cells_in_the_ending": 1, "outer_planes_before_relaxing": "S, Hf at 1.4 Å, S at 2.9 Å", "on_the_relaxed_bare_face": "each element's outermost atom lies at a depth of 0.0 Å for S and 1.4 Å for Hf", "hse06_gap_eV": 1.85, "r2scan_rvv10_gap_without_spin_orbit_coupling_eV": 1.33, "spin_orbit_coupling_included": true, "bare_ionisation_energy_eV": 6.81, "bare_electron_affinity_eV": 4.96}, "film": {"formula": "ZnSiO3", "space_group": "C2/c", "lattice_lengths_A": [9.714, 9.108, 5.284], "face": "(110)", "cells_in_the_ending": 1, "outer_planes_before_relaxing": "O, ZnO at 0.5 Å, ZnSiO at 1.2 Å, O at 1.9 Å", "on_the_relaxed_bare_face": "each element's outermost atom lies at a depth of 0.0 Å for O, 0.6 Å for Zn and 1.0 Å for Si", "note": "The lattice lengths are the unstrained crystal's, and the bare levels the strained film's.", "hse06_gap_eV": 5.55, "r2scan_rvv10_gap_without_spin_orbit_coupling_eV": 4.15, "spin_orbit_coupling_included": true, "bare_ionisation_energy_eV": 9.25, "bare_electron_affinity_eV": 3.7}, "fit": "2 cells of ZnSiO₃(110) on 6 of HfS₂(0001), with [1-12] along [11-20], in 68.5 Å² and 192 atoms; the film is strained by +3.0% and −2.2% in the plane and −0.4% along its normal", "values": {"valence_offset_eV": -2.28, "conduction_offset_eV": 1.43, "work_of_separation_J_per_m2": 0.4, "shortest_distance_across_A": 2.11, "interface_dipole_eV": 0.17, "alignment": "straddling (type I), with the lower conduction edge in HfS₂ and the higher valence edge in HfS₂"}, "standard_errors": {}, "definitions": {"valence_offset_eV": "The film's valence edge less the substrate's.", "conduction_offset_eV": "The film's conduction edge less the substrate's.", "work_of_separation_J_per_m2": "The energy to part the interface into two relaxed slabs, with the film still strained.", "shortest_distance_across_A": "The shortest distance between an atom of the substrate and one of the film.", "interface_dipole_eV": "How far joining raises the film's levels against the substrate's, from where a common vacuum level puts them."}, "search": ["the learned potential PET-MAD, with D3's dispersion, relaxed 32 placings, and has a work of separation of 0.42 J/m² for this one", "HfS₂ ends, before relaxing and in one cell of its face, in S, Hf at 1.4 Å, S at 2.9 Å", "ZnSiO₃ ends, before relaxing and in one cell of its face, in O, ZnO at 0.5 Å, ZnSiO at 1.2 Å, O at 1.9 Å"], "other_endings": [], "bonding": "shortest distance across 2.11 Å (O–Hf, the film's atom first); contacts within 1.17 times their covalent radii and 0.7 Å of both atoms' shortest: O–Hf 1.5 per nm² at 2.11 Å, Zn–S 2.9 per nm² at 2.33–2.55 Å", "structure": {"cell_A": [[-7.26, 0.0, 0.0], [1.815, -9.431, 0.0], [0.0, 0.0, 56.0]], "symbols": "S Hf S S Hf S S Hf S S Hf S S Hf S S Hf S S Hf S S Hf S S Hf S S Hf S S Hf S S Hf S S Hf S S Hf S S Hf S S Hf S S Hf S S Hf S S Hf S S Hf S S Hf S S Hf S S Hf S S Hf S O Zn O O Si Zn O O O Si Si O O O Zn Si O O Zn O O Zn O O Si Zn O O O Si Si O O O Zn Si O O Zn O O Zn O O Si Zn O O O Si Si O O O Zn Si O O Zn O O Zn O O Si Zn O O O Si Si O O O Zn Si O O Zn O O Zn O O Si Zn O O O Si Si O O O Zn Si O O Zn O O Zn O O Si Zn O O O Si Si O O O Zn Si O O Zn O", "substrate_atoms": 72, "positions_from_the_learned_potential_A": [[-1.82, -5.25, 7.44], [-3.64, -6.3, 8.87], [-3.63, -4.2, 10.31], [-1.81, -5.24, 13.32], [-3.63, -6.29, 14.75], [-3.63, -4.19, 16.19], [-1.81, -5.24, 19.2], [-3.63, -6.29, 20.64], [-3.63, -4.19, 22.08], [-1.81, -5.21, 24.98], [-3.66, -6.21, 26.4], [-3.68, -4.13, 27.71], [-3.63, -2.1, 7.44], [-5.45, -3.16, 8.87], [-5.45, -1.06, 10.31], [-3.63, -2.1, 13.32], [-5.44, -3.14, 14.75], [-5.44, -1.05, 16.19], [-3.63, -2.1, 19.2], [-5.44, -3.14, 20.64], [-5.44, -1.05, 22.08], [-3.64, -1.96, 25.0], [-5.48, -3.14, 26.29], [-5.24, -1.24, 28.05], [-5.45, -5.25, 7.44], [-0.01, -6.3, 8.87], [-0.0, -4.2, 10.31], [-5.44, -5.24, 13.32], [0.0, -6.29, 14.75], [0.0, -4.19, 16.19], [-5.44, -5.24, 19.2], [0.0, -6.29, 20.64], [0.0, -4.19, 22.08], [-5.5, -5.24, 24.93], [-0.03, -6.22, 26.46], [-0.01, -4.11, 27.86], [-0.0, -2.1, 7.44], [-1.82, -3.16, 8.87], [-1.82, -1.06, 10.31], [0.0, -2.1, 13.32], [-1.81, -3.14, 14.75], [-1.81, -1.05, 16.19], [0.0, -2.1, 19.2], [-1.81, -3.14, 20.64], [-1.81, -1.05, 22.08], [-0.02, -1.8, 25.28], [-1.83, -3.09, 26.39], [-2.05, -1.2, 28.1], [-0.0, -8.39, 7.44], [-3.64, -0.01, 8.87], [-1.82, -7.34, 10.31], [0.0, -8.38, 13.32], [-3.63, -0.0, 14.75], [-1.81, -7.33, 16.19], [0.0, -8.38, 19.2], [-3.63, -0.0, 20.64], [-1.81, -7.33, 22.08], [0.17, -8.45, 25.38], [-1.78, -9.37, 26.53], [-1.85, -7.21, 27.91], [-3.63, -8.39, 7.44], [-0.01, -0.01, 8.87], [-5.45, -7.34, 10.31], [-3.63, -8.38, 13.32], [0.0, 0.0, 14.75], [-5.44, -7.33, 16.19], [-3.63, -8.38, 19.2], [0.0, 0.0, 20.64], [-5.44, -7.33, 22.08], [-3.82, -8.5, 25.42], [1.8, -9.34, 27.44], [-5.47, -6.92, 28.07], [-0.01, -4.77, 48.56], [-3.81, -8.04, 47.94], [-4.87, -6.25, 48.1], [-2.43, -6.9, 47.12], [1.01, -5.51, 47.6], [-0.8, -0.59, 46.99], [0.22, -6.61, 46.65], [-4.82, -8.84, 46.41], [-5.49, -4.33, 46.61], [-1.15, -7.41, 46.29], [-4.89, -8.37, 44.86], [-4.71, -6.73, 44.82], [-1.38, -7.15, 44.71], [0.9, -8.95, 44.41], [-0.14, -6.01, 43.84], [-4.4, -5.52, 43.75], [-3.83, -8.96, 43.78], [-5.84, -5.07, 43.21], [0.51, -3.24, 43.02], [-0.68, -1.4, 42.6], [-0.81, -6.78, 42.08], [-6.54, -0.22, 41.66], [-5.64, -7.82, 41.47], [-0.36, -3.9, 41.01], [0.19, -7.33, 40.92], [-4.06, -6.88, 40.85], [-0.58, -8.6, 40.21], [-0.04, -1.08, 39.92], [0.51, -6.09, 39.89], [0.64, -4.45, 39.85], [-0.34, -0.55, 38.43], [-5.65, -8.34, 38.39], [0.34, -3.92, 38.36], [-4.56, -5.83, 38.07], [-1.08, -7.55, 37.43], [-5.33, -7.1, 37.36], [-6.59, -1.1, 37.27], [0.5, -6.61, 36.81], [-0.42, -4.78, 36.62], [-4.33, -7.65, 36.2], [-6.27, -3.6, 35.68], [-0.21, -1.76, 35.26], [0.67, -9.39, 35.09], [-1.3, -5.46, 34.51], [-0.74, -8.88, 34.52], [-5.04, -8.44, 34.48], [-6.01, -5.45, 33.86], [-3.74, -7.37, 33.61], [-0.36, -7.66, 33.49], [-0.22, -6.03, 33.43], [-3.96, -6.94, 32.07], [-1.22, -0.55, 31.82], [-0.37, -5.58, 31.88], [-5.39, -7.6, 31.6], [-6.39, -4.42, 31.09], [1.06, -8.76, 30.8], [-2.81, -7.5, 31.12], [-0.39, -8.17, 30.37], [-1.43, -6.4, 30.29], [-5.33, -9.39, 29.58], [-4.55, -0.05, 48.56], [-1.08, -3.32, 47.94], [-2.15, -1.53, 48.1], [0.29, -2.19, 47.12], [-3.53, -0.79, 47.6], [-3.52, -5.3, 46.99], [-4.31, -1.9, 46.65], [-2.1, -4.12, 46.41], [-0.96, -9.04, 46.61], [-5.69, -2.7, 46.29], [-2.17, -3.65, 44.86], [-1.99, -2.02, 44.82], [-5.91, -2.44, 44.71], [-3.64, -4.23, 44.41], [-4.68, -1.29, 43.84], [-1.67, -0.81, 43.75], [-1.11, -4.24, 43.78], [-3.12, -0.36, 43.21], [-2.22, -7.95, 43.02], [-3.4, -6.11, 42.6], [-5.35, -2.06, 42.08], [-2.01, -4.94, 41.66], [-2.92, -3.1, 41.47], [-3.08, -8.62, 41.01], [-4.35, -2.62, 40.92], [-1.34, -2.16, 40.85], [-5.11, -3.89, 40.21], [-2.76, -5.8, 39.92], [-4.03, -1.37, 39.89], [-2.08, -9.17, 39.85], [-3.06, -5.26, 38.43], [-2.93, -3.63, 38.39], [-2.38, -8.63, 38.36], [-1.84, -1.11, 38.07], [-5.61, -2.84, 37.43], [-2.6, -2.38, 37.36], [-2.06, -5.81, 37.27], [-4.04, -1.9, 36.81], [-4.95, -0.06, 36.62], [-1.61, -2.94, 36.2], [-1.74, -8.32, 35.68], [-2.93, -6.48, 35.26], [-3.82, -4.64, 35.1], [-5.84, -0.75, 34.52], [-5.25, -4.17, 34.54], [-2.26, -3.71, 34.43], [-3.33, -0.67, 33.75], [-0.96, -2.6, 33.55], [-4.92, -2.95, 33.49], [-4.81, -1.32, 33.41], [-1.22, -2.19, 32.0], [-3.94, -5.3, 32.0], [-5.0, -0.86, 31.85], [-2.69, -2.83, 31.67], [-1.78, -9.12, 31.28], [-3.4, -4.13, 30.93], [-0.06, -2.7, 31.01], [-4.85, -3.58, 30.39], [-5.8, -1.73, 30.26], [-2.33, -4.78, 29.96]], "relaxed_positions_A": [[-1.82, -5.25, 7.44], [-3.64, -6.3, 8.87], [-3.63, -4.2, 10.31], [-1.81, -5.24, 13.32], [-3.63, -6.29, 14.75], [-3.63, -4.19, 16.19], [-1.81, -5.24, 19.2], [-3.63, -6.29, 20.64], [-3.63, -4.19, 22.08], [-1.82, -5.22, 24.97], [-3.67, -6.21, 26.38], [-3.67, -4.13, 27.7], [-3.63, -2.1, 7.44], [-5.45, -3.16, 8.87], [-5.45, -1.06, 10.31], [-3.63, -2.1, 13.32], [-5.44, -3.14, 14.75], [-5.44, -1.05, 16.19], [-3.63, -2.1, 19.2], [-5.44, -3.14, 20.64], [-5.44, -1.05, 22.08], [-3.64, -1.95, 24.98], [-5.49, -3.13, 26.28], [-5.24, -1.24, 28.06], [-5.45, -5.25, 7.44], [-0.01, -6.3, 8.87], [-0.0, -4.2, 10.31], [-5.44, -5.24, 13.32], [0.0, -6.29, 14.75], [0.0, -4.19, 16.19], [-5.44, -5.24, 19.2], [0.0, -6.29, 20.64], [0.0, -4.19, 22.08], [-5.5, -5.24, 24.92], [-0.03, -6.23, 26.45], [-0.01, -4.1, 27.86], [-0.0, -2.1, 7.44], [-1.82, -3.16, 8.87], [-1.82, -1.06, 10.31], [0.0, -2.1, 13.32], [-1.81, -3.14, 14.75], [-1.81, -1.05, 16.19], [0.0, -2.1, 19.2], [-1.81, -3.14, 20.64], [-1.81, -1.05, 22.08], [-0.03, -1.83, 25.24], [-1.82, -3.09, 26.38], [-2.06, -1.2, 28.09], [-0.0, -8.39, 7.44], [-3.64, -0.01, 8.87], [-1.82, -7.34, 10.31], [0.0, -8.38, 13.32], [-3.63, 0.0, 14.75], [-1.81, -7.33, 16.19], [0.0, -8.38, 19.2], [-3.63, 0.0, 20.64], [-1.81, -7.33, 22.08], [0.17, -8.44, 25.37], [-1.78, -9.37, 26.51], [-1.86, -7.21, 27.91], [-3.63, -8.39, 7.44], [-0.01, -0.01, 8.87], [-5.45, -7.34, 10.31], [-3.63, -8.38, 13.32], [0.0, 0.0, 14.75], [-5.44, -7.33, 16.19], [-3.63, -8.38, 19.2], [0.0, 0.0, 20.64], [-5.44, -7.33, 22.08], [-3.83, -8.5, 25.42], [1.79, -9.33, 27.49], [-5.47, -6.9, 28.08], [-0.01, -4.78, 48.56], [-3.8, -8.05, 47.94], [-4.87, -6.26, 48.1], [-2.42, -6.92, 47.13], [1.01, -5.52, 47.6], [-0.79, -0.6, 47.0], [0.23, -6.62, 46.66], [-4.82, -8.85, 46.41], [-5.49, -4.34, 46.61], [-1.15, -7.42, 46.3], [-4.89, -8.38, 44.86], [-4.7, -6.74, 44.83], [-1.37, -7.17, 44.71], [0.9, -8.96, 44.41], [-0.13, -6.02, 43.85], [-4.39, -5.53, 43.75], [-3.83, -8.97, 43.78], [-5.84, -5.08, 43.22], [0.51, -3.25, 43.02], [-0.68, -1.41, 42.61], [-0.81, -6.79, 42.08], [-6.54, -0.23, 41.66], [-5.63, -7.83, 41.47], [-0.36, -3.91, 41.01], [0.19, -7.34, 40.92], [-4.06, -6.89, 40.85], [-0.57, -8.61, 40.21], [-0.03, -1.09, 39.93], [0.52, -6.1, 39.89], [0.65, -4.46, 39.85], [-0.33, -0.56, 38.43], [-5.65, -8.35, 38.39], [0.35, -3.93, 38.36], [-4.56, -5.84, 38.07], [-1.07, -7.57, 37.43], [-5.32, -7.11, 37.36], [-6.59, -1.11, 37.27], [0.5, -6.62, 36.81], [-0.41, -4.79, 36.62], [-4.32, -7.66, 36.2], [-6.27, -3.62, 35.68], [-0.2, -1.78, 35.26], [0.68, -9.4, 35.1], [-1.29, -5.47, 34.52], [-0.74, -8.89, 34.53], [-5.03, -8.45, 34.48], [-6.0, -5.47, 33.87], [-3.73, -7.38, 33.61], [-0.37, -7.67, 33.49], [-0.22, -6.04, 33.43], [-3.96, -6.93, 32.08], [-1.19, -0.55, 31.85], [-0.37, -5.59, 31.89], [-5.39, -7.58, 31.61], [-6.4, -4.41, 31.1], [1.06, -8.75, 30.82], [-2.82, -7.51, 31.12], [-0.39, -8.18, 30.38], [-1.43, -6.4, 30.29], [-5.33, -9.37, 29.59], [-4.54, -0.06, 48.56], [-1.08, -3.33, 47.94], [-2.14, -1.54, 48.1], [0.3, -2.2, 47.13], [-3.53, -0.8, 47.6], [-3.52, -5.31, 47.0], [-4.31, -1.91, 46.66], [-2.09, -4.13, 46.41], [-0.95, -9.05, 46.61], [-5.69, -2.71, 46.3], [-2.17, -3.67, 44.86], [-1.98, -2.03, 44.83], [-5.91, -2.45, 44.71], [-3.64, -4.24, 44.41], [-4.67, -1.3, 43.85], [-1.67, -0.82, 43.75], [-1.11, -4.25, 43.78], [-3.11, -0.37, 43.22], [-2.21, -7.96, 43.02], [-3.4, -6.12, 42.61], [-5.35, -2.07, 42.08], [-2.0, -4.95, 41.66], [-2.91, -3.12, 41.47], [-3.08, -8.63, 41.01], [-4.35, -2.63, 40.92], [-1.34, -2.17, 40.85], [-5.11, -3.9, 40.21], [-2.76, -5.81, 39.93], [-4.02, -1.38, 39.89], [-2.08, -9.18, 39.85], [-3.06, -5.27, 38.43], [-2.92, -3.64, 38.39], [-2.38, -8.65, 38.36], [-1.84, -1.12, 38.07], [-5.61, -2.85, 37.43], [-2.6, -2.39, 37.36], [-2.05, -5.82, 37.27], [-4.04, -1.91, 36.81], [-4.95, -0.07, 36.62], [-1.6, -2.95, 36.2], [-1.73, -8.33, 35.68], [-2.92, -6.49, 35.26], [-3.81, -4.65, 35.11], [-5.83, -0.76, 34.53], [-5.25, -4.19, 34.54], [-2.26, -3.72, 34.43], [-3.32, -0.69, 33.76], [-0.96, -2.61, 33.55], [-4.92, -2.96, 33.49], [-4.8, -1.33, 33.41], [-1.21, -2.19, 32.0], [-3.91, -5.29, 32.03], [-5.0, -0.86, 31.86], [-2.69, -2.81, 31.67], [-1.79, -9.11, 31.29], [-3.39, -4.13, 30.94], [-0.05, -2.7, 31.01], [-4.85, -3.6, 30.4], [-5.78, -1.75, 30.27], [-2.32, -4.77, 29.98]], "largest_force_eV_per_A": 0.031}, "run_times": ["structure search with the learned potential PET-MAD and D3 (192 atoms): 665 s on 16 vCPUs (AMD EPYC).", "r²SCAN+rVV10 potentials and edges of a bulk crystal in our DFT code, 2 runs (3 to 20 atoms): 5 to 7 s each on 16 vCPUs (AMD EPYC).", "HSE06 band edges of a bulk crystal in our DFT code, 2 runs (3 to 20 atoms): 8 to 13 s each on 16 vCPUs (AMD EPYC).", "r²SCAN+rVV10 relaxation of a slab in our DFT code, 3 runs (72 to 192 atoms): 23 to 261 s each on 16 vCPUs (Intel Xeon).", "r²SCAN+rVV10 single point of a slab in our DFT code, 3 runs (72 to 192 atoms): 28 to 271 s each on 16 vCPUs (AMD EPYC, Intel Xeon)."]}